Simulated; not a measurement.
{"material": "C2/m NbAs₂(10-1) on Pnma YAlO₃(110)", "family": "metals on semiconductors and insulators", "design": {"substrate": "YAlO3", "film": "NbAs2", "fit": 1}, "method": "One abrupt interface between two stoichiometric slabs in vacuum, at 0 K, with the film strained to the substrate. Indices are on the axes of each space group's standard setting. Each crystal was relaxed beforehand in r²SCAN+rVV10 in VASP. The learned potential PET-MAD ranked its faces and endings, and with D3 chose the arrangement, and but for magnetic metals and some other magnets set the film's thinning and inner displacements and each slab's far face, which DFT holds as they are. r²SCAN+rVV10 in our DFT code (PAW, 480 eV, dipole correction) relaxed up to 6 Å on each side of the interface, and the same atoms of each slab alone, for up to three pairs of endings. The values are those of the pair with the highest work of separation less the cost of its two cuts, which is the potential's less what the bare slabs gain in DFT. Band edges are those of the unstrained bulk crystals in HSE06, plus any spin–orbit shift from r²SCAN in VASP, lined up by the atoms' potentials in each slab's middle, and followed to the interface along any field there.", "check_against_measurements": {"summary": "The barriers were compared with published measurements on 249 pairs, whatever face was measured and with a pair's two barriers related by its measured gap, and were 0.45 eV off for electrons and 0.53 for holes (root mean square), with the largest misses on wide gaps. Their differences between two substrates under one metal beat predicting none, though for electrons only narrowly without the gaps of over 5 eV, but those between two metals on one substrate didn't: they were 0.44 eV off against 0.38, though 70% of those measured at 0.2 eV or more had the right sign. The works were compared with those of 62 pairs, mostly from liquid drops on ceramics or glass and then raised by 28% (the median by which the solid metals' calculated surface energies exceed their liquids' measured surface tensions), and were 0.76 J/m² too high on average, most of all on nitrides, SiC and diamond, and their differences were worse than predicting none (1.04 against 0.54 J/m²). The dipole is unchecked. Where two metals' barriers were calculated to differ by 0.65 eV or more, the measured difference was typically a third of that, so a ranking of metals is the calculation's, and may not hold in real contacts. The 25 electron barriers that were calculated at 0.6 eV or less, with 1.5 eV or more for holes, were 0.5 eV too low on average. About a fifth of the library was added after this comparison: most of its magnets, ordered alloys and semimetals, every crystal of over 24 atoms, and those with Pr, Nd or a noble gas. Eleven electron barriers with those metals, seven of them Cr's, were then 0.77 eV off, or 0.43 without Cr on BN, which was 2.2 eV too low. Three more were stopped unfinished.", "properties": {"electron barrier": {"bar": "missed, with an error in a change of substrate of 0.63 eV, against a bar of 0.40 and 1.31 for predicting no change", "least_change_taken_as_resolved": "0.65 eV"}, "hole barrier": {"bar": "missed, with an error in a change of substrate of 0.80 eV, against a bar of 0.40 and 1.71 for predicting no change", "least_change_taken_as_resolved": "0.8 eV"}}, "failed": {"a barrier's change between two metals on one substrate": "an error of 0.44 eV, against a bar of 0.40 and 0.38 for predicting no change", "work of separation": "an error in a change of 1.04 J/m², against a bar of 0.45 and 0.54 for predicting no change"}}, "known_limit": "Against measurements of liquid metals on crystals with a gap, this method's works of separation did worse than predicting no change. They are those of ideal, clean faces, and can be many times the measured ones, above all on diamond, SiC and nitrides.", "warnings": ["Nothing tests how far the two crystals would react in time, or whether this interface could be grown. Other faces, endings or oxygen contents can give very different values."], "caution": "Some of these results are doubtful; see the notes after them.", "substrate": {"formula": "YAlO3", "space_group": "Pnma", "lattice_lengths_A": [5.308, 7.359, 5.168], "face": "(110)", "cells_in_the_ending": 1, "outer_planes_before_relaxing": "O₂, YO at 0.4 Å, Al₂ at 1.2 Å, YO₂ at 2.0 Å (the cut goes through a plane of YO₅, and leaves it partly filled, with O₂)", "on_the_relaxed_bare_face": "each element's outermost atom lies at a depth of 0.0 Å for O, 0.2 Å for Y and 1.1 Å for Al", "hse06_gap_eV": 7.36, "r2scan_rvv10_gap_without_spin_orbit_coupling_eV": 6.24, "spin_orbit_coupling_included": true, "bare_ionisation_energy_eV": 7.78, "bare_electron_affinity_eV": 0.43}, "film": {"formula": "NbAs2", "space_group": "C2/m", "lattice_lengths_A": [9.362, 3.405, 7.82], "face": "(10-1)", "cells_in_the_ending": 1, "outer_planes_before_relaxing": "As, As at 0.6 Å, Nb at 1.2 Å, Nb at 1.7 Å", "on_the_relaxed_bare_face": "each element's outermost atom lies at a depth of 0.0 Å for As and 1.1 Å for Nb", "note": "The lattice lengths are the unstrained crystal's, and the bare levels the strained film's.", "bare_work_function_eV": 5.12}, "fit": "3 cells of NbAs₂(10-1) on 2 of YAlO₃(110), with [101] along [1-10], in 93.8 Å² and 252 atoms; the film is strained by +3.6% and +1.2% in the plane and −1.3% along its normal", "values": {"electron_barrier_eV": 3.47, "hole_barrier_eV": 3.89, "work_of_separation_J_per_m2": 0.74, "shortest_distance_across_A": 1.94, "interface_dipole_eV": 1.23}, "standard_errors": {"electron_barrier_eV": 0.1, "hole_barrier_eV": 0.1, "interface_dipole_eV": 0.1}, "definitions": {"electron_barrier_eV": "The substrate's conduction edge less the Fermi level.", "hole_barrier_eV": "The Fermi level less the substrate's valence edge.", "work_of_separation_J_per_m2": "The energy to part the interface into two relaxed slabs, with the film still strained.", "shortest_distance_across_A": "The shortest distance between an atom of the substrate and one of the film.", "interface_dipole_eV": "How far joining raises the film's levels against the substrate's, from where a common vacuum level puts them.", "standard_errors": "Rough allowances for tied endings, a field in a slab, charge in r²SCAN's bands or a semimetal's gap on the k-mesh. They aren't statistical, and leave out the method's own error."}, "search": ["the learned potential PET-MAD, with D3's dispersion, relaxed 32 placings of 2 pairs of endings, and has a work of separation of 1.05 J/m² for this one", "YAlO₃ ends, before relaxing and in one cell of its face, in O₂, YO at 0.4 Å, Al₂ at 1.2 Å, YO₂ at 2.0 Å (the cut goes through a plane of YO₅, and leaves it partly filled, with O₂)", "NbAs₂ ends, before relaxing and in one cell of its face, in As, As at 0.6 Å, Nb at 1.2 Å, Nb at 1.7 Å"], "other_endings": ["in the same DFT with YAlO₃ ending in YO, O₂ at 0.5 Å, Al₂ at 1.3 Å, YO₂ at 2.1 Å (the cut goes through a plane of Y₂O₄, and leaves it partly filled, with YO₂), which ranks 0.16 J/m² behind: electron barrier 3.39 eV, hole barrier 3.97 eV, dipole +1.71 eV and work of separation 0.63 J/m², with a bare ionisation energy of 7.38 eV for YAlO₃ and As–O nearest across (its joined cell's furthest atom, of O, moved 1.16 Å)"], "bonding": "shortest distance across 1.94 Å (As–O, the film's atom first); contacts within 1.17 times their covalent radii and 0.7 Å of both atoms' shortest: As–O 1.1 per nm² at 1.94 Å, Nb–O 3.2 per nm² at 2.16–2.25 Å, As–Y 6.4 per nm² at 2.70–3.28 Å, As–Al 1.1 per nm² at 2.75 Å", "structure": {"cell_A": [[0.0, 9.073, 0.0], [-10.336, 0.0, 0.0], [0.0, 0.0, 48.0]], "symbols": "O O Y O Al Al O Y O O O O Y O Al Al O Y O O O O Y O Al Al O Y O O O O Y O Al Al O Y O O O O Y O Al Al O Y O O O O Y O Al Al O Y O O O O Y O Al Al O Y O O O O Y O Al Al O Y O O O O Y O Al Al O Y O O O O Y O Al Al O Y O O O O Y O Al Al O Y O O O O Y O Al Al O Y O O O O Y O Al Al O Y O O O O Y O Al Al O Y O O O O Y O Al Al O Y O O O O Y O Al Al O Y O O O O Y O Al Al O Y O O O O Y O Al Al O Y O O As As Nb Nb As As As As Nb Nb As As As As Nb Nb As As As As Nb Nb As As As As Nb Nb As As As As Nb Nb As As As As Nb Nb As As As As Nb Nb As As As As Nb Nb As As As As Nb Nb As As As As Nb Nb As As As As Nb Nb As As", "substrate_atoms": 180, "positions_from_the_learned_potential_A": [[-3.02, 6.54, 7.28], [-0.86, 8.33, 7.49], [-10.29, 6.35, 7.49], [-0.98, 4.31, 7.51], [-5.12, 3.44, 8.59], [-2.38, 7.78, 8.37], [-3.79, 2.34, 8.83], [-5.16, 0.43, 9.16], [-4.56, 4.95, 9.36], [-1.43, 6.67, 9.47], [-4.06, 7.57, 9.44], [-2.21, 0.23, 9.48], [-2.39, 4.7, 9.4], [-1.11, 2.68, 9.72], [-2.65, 1.8, 10.4], [-5.1, 6.34, 10.52], [-4.13, 0.92, 11.17], [-2.65, 8.02, 11.35], [-3.04, 3.39, 11.34], [-1.03, 5.14, 11.54], [-3.64, 6.01, 11.62], [-0.43, 7.77, 11.66], [-0.08, 3.11, 11.81], [-1.54, 1.17, 11.91], [-5.17, 0.24, 12.62], [-2.59, 4.79, 12.57], [-3.65, 8.41, 13.33], [-5.11, 6.43, 13.48], [-4.74, 1.8, 13.61], [-1.52, 3.61, 13.7], [-4.1, 4.4, 13.7], [-2.15, 6.21, 13.79], [-2.52, 1.57, 13.93], [-1.07, 8.67, 14.08], [-2.58, 7.76, 14.78], [-5.17, 3.23, 14.78], [-4.1, 6.86, 15.48], [-2.64, 4.88, 15.63], [-3.01, 0.25, 15.76], [-1.07, 2.06, 15.85], [-3.65, 2.85, 15.86], [-0.43, 4.65, 15.94], [-0.06, 0.02, 16.08], [-1.52, 7.11, 16.23], [-5.17, 6.21, 16.93], [-2.58, 1.67, 16.93], [-3.65, 5.31, 17.63], [-5.11, 3.33, 17.78], [-4.74, 7.77, 17.92], [-1.52, 0.5, 18.0], [-4.1, 1.29, 18.01], [-2.15, 3.1, 18.1], [-2.52, 7.54, 18.23], [-1.07, 5.56, 18.38], [-2.58, 4.66, 19.08], [-5.17, 0.12, 19.08], [-4.1, 3.75, 19.78], [-2.64, 1.78, 19.93], [-3.01, 6.22, 20.07], [-1.07, 8.02, 20.16], [-3.65, 8.81, 20.16], [-0.43, 1.55, 20.25], [-0.06, 5.99, 20.38], [-1.52, 4.01, 20.53], [-5.17, 3.11, 21.21], [-2.58, 7.62, 21.28], [-3.65, 2.22, 21.96], [-5.08, 0.24, 22.05], [-4.74, 4.66, 22.23], [-1.51, 6.42, 22.27], [-4.13, 7.27, 22.36], [-2.18, 9.05, 22.41], [-2.51, 4.42, 22.51], [-1.04, 2.47, 22.69], [-2.52, 1.54, 23.41], [-5.16, 6.08, 23.4], [-4.1, 0.71, 24.07], [-2.71, 7.83, 24.49], [-2.94, 3.14, 24.4], [-1.07, 4.88, 24.52], [-3.69, 5.69, 24.46], [-0.52, 7.47, 24.49], [-0.15, 2.8, 24.84], [-1.37, 0.81, 24.75], [-5.19, 0.02, 25.42], [-2.61, 4.69, 25.5], [-3.75, 8.69, 26.35], [-5.27, 5.69, 26.4], [-3.73, 4.25, 26.79], [-2.15, 6.41, 26.41], [-8.19, 6.54, 7.28], [-6.03, 8.33, 7.49], [-5.12, 6.35, 7.49], [-6.15, 4.31, 7.51], [-10.29, 3.44, 8.59], [-7.55, 7.78, 8.37], [-8.96, 2.34, 8.83], [-10.33, 0.43, 9.16], [-9.73, 4.95, 9.36], [-6.6, 6.67, 9.47], [-9.23, 7.57, 9.44], [-7.38, 0.23, 9.48], [-7.56, 4.7, 9.4], [-6.28, 2.68, 9.72], [-7.82, 1.8, 10.4], [-10.27, 6.34, 10.52], [-9.3, 0.92, 11.17], [-7.81, 8.02, 11.35], [-8.21, 3.39, 11.34], [-6.19, 5.14, 11.54], [-8.8, 6.01, 11.62], [-5.6, 7.77, 11.66], [-5.25, 3.11, 11.81], [-6.71, 1.17, 11.91], [-0.01, 0.24, 12.62], [-7.75, 4.79, 12.57], [-8.82, 8.41, 13.33], [-10.28, 6.43, 13.48], [-9.91, 1.8, 13.61], [-6.69, 3.61, 13.7], [-9.27, 4.4, 13.7], [-7.32, 6.21, 13.79], [-7.69, 1.57, 13.93], [-6.23, 8.67, 14.08], [-7.75, 7.76, 14.78], [0.0, 3.23, 14.78], [-9.27, 6.86, 15.48], [-7.81, 4.88, 15.63], [-8.18, 0.25, 15.76], [-6.23, 2.06, 15.85], [-8.82, 2.85, 15.86], [-5.6, 4.65, 15.94], [-5.23, 0.02, 16.08], [-6.69, 7.11, 16.23], [0.0, 6.21, 16.93], [-7.75, 1.67, 16.93], [-8.82, 5.31, 17.63], [-10.28, 3.33, 17.78], [-9.91, 7.77, 17.92], [-6.69, 0.5, 18.0], [-9.27, 1.29, 18.01], [-7.32, 3.1, 18.1], [-7.69, 7.54, 18.23], [-6.23, 5.56, 18.38], [-7.75, 4.66, 19.08], [0.0, 0.12, 19.08], [-9.27, 3.75, 19.78], [-7.81, 1.78, 19.93], [-8.18, 6.22, 20.07], [-6.23, 8.02, 20.16], [-8.82, 8.81, 20.16], [-5.6, 1.55, 20.25], [-5.23, 5.99, 20.38], [-6.69, 4.01, 20.53], [-10.32, 3.11, 21.25], [-7.76, 7.65, 21.22], [-8.8, 2.21, 21.92], [-10.31, 0.22, 22.06], [-9.9, 4.68, 22.23], [-6.69, 6.47, 22.36], [-9.26, 7.26, 22.33], [-7.3, 0.0, 22.34], [-7.7, 4.43, 22.55], [-6.25, 2.48, 22.66], [-7.74, 1.55, 23.38], [-0.01, 6.08, 23.38], [-9.22, 0.65, 24.0], [-7.76, 7.77, 24.19], [-8.24, 3.08, 24.36], [-6.23, 4.83, 24.49], [-8.78, 5.7, 24.52], [-5.6, 7.42, 24.77], [-5.14, 2.83, 24.54], [-6.61, 0.83, 24.72], [-10.24, 8.99, 25.27], [-8.04, 4.36, 25.59], [-8.95, 8.01, 26.0], [-10.25, 6.22, 26.37], [-9.64, 4.18, 26.53], [-6.99, 4.49, 26.99], [-0.1, 1.47, 40.72], [-3.55, 5.14, 40.22], [-1.83, 3.26, 39.62], [-1.82, 0.17, 39.14], [-0.1, 7.15, 38.82], [-3.55, 1.89, 37.96], [-1.82, 4.55, 37.31], [-1.82, 8.36, 36.65], [-3.55, 6.34, 36.19], [-0.1, 3.24, 35.62], [-1.82, 1.21, 35.1], [-1.82, 5.03, 34.46], [-0.1, 7.59, 33.75], [-3.55, 2.33, 33.1], [-1.82, 0.3, 32.58], [-1.82, 6.26, 31.99], [-0.11, 4.21, 31.48], [-3.52, 8.13, 30.88], [-1.83, 1.67, 30.14], [-1.79, 5.34, 29.44], [-3.58, 3.37, 28.85], [-0.19, 0.26, 28.6], [-1.95, 7.36, 28.1], [-1.73, 2.12, 27.31], [-3.55, 1.47, 40.72], [-6.99, 5.14, 40.22], [-5.27, 3.26, 39.62], [-5.27, 0.17, 39.14], [-3.54, 7.15, 38.82], [-6.99, 1.89, 37.96], [-5.27, 4.55, 37.31], [-5.27, 8.36, 36.65], [-6.99, 6.34, 36.19], [-3.54, 3.24, 35.62], [-5.27, 1.21, 35.1], [-5.27, 5.03, 34.46], [-3.54, 7.59, 33.75], [-6.99, 2.33, 33.1], [-5.27, 0.3, 32.58], [-5.25, 6.27, 32.05], [-3.53, 4.22, 31.48], [-6.99, 8.06, 31.0], [-5.21, 1.68, 30.19], [-5.29, 5.41, 29.56], [-7.0, 3.42, 28.87], [-3.54, 0.32, 28.39], [-5.43, 7.58, 28.32], [-5.38, 1.94, 27.32], [-6.99, 1.47, 40.72], [-0.1, 5.14, 40.22], [-8.72, 3.26, 39.62], [-8.71, 0.17, 39.14], [-6.99, 7.15, 38.82], [-0.1, 1.89, 37.96], [-8.71, 4.55, 37.31], [-8.72, 8.36, 36.65], [-0.1, 6.34, 36.19], [-6.99, 3.24, 35.62], [-8.71, 1.21, 35.1], [-8.71, 5.03, 34.46], [-6.99, 7.59, 33.75], [-0.1, 2.33, 33.1], [-8.71, 0.3, 32.58], [-8.72, 6.26, 32.05], [-6.98, 4.22, 31.5], [-0.12, 8.05, 30.91], [-8.76, 1.69, 30.24], [-8.7, 5.36, 29.56], [-10.31, 3.34, 28.86], [-7.02, 0.38, 28.75], [-8.64, 7.51, 28.38], [-8.78, 1.66, 27.28]], "relaxed_positions_A": [[-3.02, 6.54, 7.28], [-0.86, 8.33, 7.49], [-10.29, 6.35, 7.49], [-0.98, 4.31, 7.51], [-5.12, 3.44, 8.59], [-2.38, 7.78, 8.37], [-3.79, 2.34, 8.83], [-5.16, 0.43, 9.16], [-4.56, 4.95, 9.36], [-1.43, 6.67, 9.47], [-4.06, 7.57, 9.44], [-2.21, 0.23, 9.48], [-2.39, 4.7, 9.4], [-1.11, 2.68, 9.72], [-2.65, 1.8, 10.4], [-5.1, 6.34, 10.52], [-4.13, 0.92, 11.17], [-2.65, 8.02, 11.35], [-3.04, 3.39, 11.34], [-1.03, 5.14, 11.54], [-3.64, 6.01, 11.62], [-0.43, 7.77, 11.66], [-0.08, 3.11, 11.81], [-1.54, 1.17, 11.91], [-5.17, 0.24, 12.62], [-2.59, 4.79, 12.57], [-3.65, 8.41, 13.33], [-5.11, 6.43, 13.48], [-4.74, 1.8, 13.61], [-1.52, 3.61, 13.7], [-4.1, 4.4, 13.7], [-2.15, 6.21, 13.79], [-2.52, 1.57, 13.93], [-1.07, 8.67, 14.08], [-2.58, 7.76, 14.78], [-5.17, 3.23, 14.78], [-4.1, 6.86, 15.48], [-2.64, 4.88, 15.63], [-3.01, 0.25, 15.76], [-1.07, 2.06, 15.85], [-3.65, 2.85, 15.86], [-0.43, 4.65, 15.94], [-0.06, 0.02, 16.08], [-1.52, 7.11, 16.23], [-5.17, 6.21, 16.93], [-2.58, 1.67, 16.93], [-3.65, 5.31, 17.63], [-5.11, 3.33, 17.78], [-4.74, 7.77, 17.92], [-1.52, 0.5, 18.0], [-4.1, 1.29, 18.01], [-2.15, 3.1, 18.1], [-2.52, 7.54, 18.23], [-1.07, 5.56, 18.38], [-2.58, 4.66, 19.08], [-5.17, 0.12, 19.08], [-4.1, 3.75, 19.78], [-2.64, 1.78, 19.93], [-3.01, 6.22, 20.07], [-1.07, 8.02, 20.16], [-3.65, 8.81, 20.16], [-0.43, 1.55, 20.25], [-0.06, 5.99, 20.38], [-1.52, 4.01, 20.53], [-5.17, 3.12, 21.22], [-2.58, 7.62, 21.29], [-3.65, 2.22, 21.96], [-5.08, 0.23, 22.05], [-4.73, 4.65, 22.24], [-1.5, 6.42, 22.27], [-4.12, 7.27, 22.37], [-2.18, 9.06, 22.41], [-2.5, 4.42, 22.53], [-1.05, 2.47, 22.69], [-2.52, 1.54, 23.42], [-5.16, 6.08, 23.4], [-4.08, 0.7, 24.08], [-2.7, 7.82, 24.5], [-2.94, 3.13, 24.42], [-1.07, 4.87, 24.5], [-3.69, 5.68, 24.49], [-0.52, 7.48, 24.47], [-0.12, 2.81, 24.82], [-1.37, 0.83, 24.75], [-5.18, 0.01, 25.4], [-2.59, 4.68, 25.53], [-3.76, 8.63, 26.36], [-5.24, 5.7, 26.39], [-3.71, 4.24, 26.86], [-2.12, 6.36, 26.44], [-8.19, 6.54, 7.28], [-6.03, 8.33, 7.49], [-5.12, 6.35, 7.49], [-6.15, 4.31, 7.51], [-10.29, 3.44, 8.59], [-7.55, 7.78, 8.37], [-8.96, 2.34, 8.83], [-10.33, 0.43, 9.16], [-9.73, 4.95, 9.36], [-6.6, 6.67, 9.47], [-9.23, 7.57, 9.44], [-7.38, 0.23, 9.48], [-7.56, 4.7, 9.4], [-6.28, 2.68, 9.72], [-7.82, 1.8, 10.4], [-10.27, 6.34, 10.52], [-9.3, 0.92, 11.17], [-7.81, 8.02, 11.35], [-8.21, 3.39, 11.34], [-6.19, 5.14, 11.54], [-8.8, 6.01, 11.62], [-5.6, 7.77, 11.66], [-5.25, 3.11, 11.81], [-6.71, 1.17, 11.91], [-0.01, 0.24, 12.62], [-7.75, 4.79, 12.57], [-8.82, 8.41, 13.33], [-10.28, 6.43, 13.48], [-9.91, 1.8, 13.61], [-6.69, 3.61, 13.7], [-9.27, 4.4, 13.7], [-7.32, 6.21, 13.79], [-7.69, 1.57, 13.93], [-6.23, 8.67, 14.08], [-7.75, 7.76, 14.78], [0.0, 3.23, 14.78], [-9.27, 6.86, 15.48], [-7.81, 4.88, 15.63], [-8.18, 0.25, 15.76], [-6.23, 2.06, 15.85], [-8.82, 2.85, 15.86], [-5.6, 4.65, 15.94], [-5.23, 0.02, 16.08], [-6.69, 7.11, 16.23], [0.0, 6.21, 16.93], [-7.75, 1.67, 16.93], [-8.82, 5.31, 17.63], [-10.28, 3.33, 17.78], [-9.91, 7.77, 17.92], [-6.69, 0.5, 18.0], [-9.27, 1.29, 18.01], [-7.32, 3.1, 18.1], [-7.69, 7.54, 18.23], [-6.23, 5.56, 18.38], [-7.75, 4.66, 19.08], [0.0, 0.12, 19.08], [-9.27, 3.75, 19.78], [-7.81, 1.78, 19.93], [-8.18, 6.22, 20.07], [-6.23, 8.02, 20.16], [-8.82, 8.81, 20.16], [-5.6, 1.55, 20.25], [-5.23, 5.99, 20.38], [-6.69, 4.01, 20.53], [-10.32, 3.11, 21.25], [-7.76, 7.65, 21.22], [-8.8, 2.23, 21.92], [-10.31, 0.23, 22.07], [-9.9, 4.67, 22.23], [-6.67, 6.47, 22.34], [-9.26, 7.27, 22.32], [-7.3, 0.02, 22.33], [-7.7, 4.43, 22.56], [-6.24, 2.48, 22.66], [-7.74, 1.55, 23.38], [-0.01, 6.08, 23.37], [-9.24, 0.69, 24.01], [-7.76, 7.78, 24.18], [-8.21, 3.08, 24.38], [-6.23, 4.83, 24.5], [-8.76, 5.7, 24.49], [-5.6, 7.42, 24.75], [-5.14, 2.83, 24.53], [-6.59, 0.84, 24.71], [-10.24, 9.0, 25.28], [-8.01, 4.38, 25.59], [-8.91, 8.05, 25.93], [-10.2, 6.25, 26.33], [-9.62, 4.2, 26.5], [-6.95, 4.47, 27.01], [-0.12, 1.44, 40.81], [-3.57, 5.1, 40.31], [-1.85, 3.23, 39.71], [-1.84, 0.13, 39.23], [-0.12, 7.12, 38.91], [-3.57, 1.85, 38.05], [-1.84, 4.51, 37.4], [-1.84, 8.33, 36.74], [-3.57, 6.3, 36.28], [-0.12, 3.21, 35.71], [-1.84, 1.18, 35.19], [-1.84, 4.99, 34.55], [-0.12, 7.56, 33.84], [-3.56, 2.3, 33.19], [-1.84, 0.27, 32.67], [-1.84, 6.25, 32.07], [-0.11, 4.18, 31.57], [-3.55, 8.11, 30.96], [-1.84, 1.55, 30.19], [-1.81, 5.31, 29.52], [-3.57, 3.32, 28.9], [-0.15, 0.21, 28.6], [-1.89, 7.31, 28.11], [-1.72, 2.06, 27.35], [-3.56, 1.44, 40.81], [-7.01, 5.1, 40.31], [-5.29, 3.23, 39.71], [-5.29, 0.13, 39.23], [-3.56, 7.12, 38.91], [-7.01, 1.85, 38.05], [-5.29, 4.51, 37.4], [-5.29, 8.33, 36.74], [-7.01, 6.3, 36.28], [-3.56, 3.21, 35.71], [-5.29, 1.18, 35.19], [-5.29, 4.99, 34.55], [-3.56, 7.56, 33.84], [-7.01, 2.3, 33.19], [-5.29, 0.27, 32.67], [-5.28, 6.25, 32.12], [-3.55, 4.19, 31.55], [-7.01, 8.1, 31.06], [-5.25, 1.58, 30.23], [-5.31, 5.33, 29.64], [-7.02, 3.36, 28.9], [-3.61, 0.24, 28.41], [-5.42, 7.47, 28.42], [-5.36, 1.92, 27.36], [-7.01, 1.44, 40.81], [-0.12, 5.1, 40.31], [-8.74, 3.23, 39.71], [-8.73, 0.13, 39.23], [-7.01, 7.12, 38.91], [-0.12, 1.85, 38.05], [-8.73, 4.51, 37.4], [-8.73, 8.33, 36.74], [-0.12, 6.3, 36.28], [-7.01, 3.21, 35.71], [-8.73, 1.18, 35.19], [-8.73, 4.99, 34.55], [-7.01, 7.56, 33.84], [-0.12, 2.3, 33.19], [-8.73, 0.27, 32.67], [-8.73, 6.23, 32.13], [-7.0, 4.19, 31.58], [-0.13, 8.04, 30.98], [-8.75, 1.6, 30.27], [-8.69, 5.33, 29.66], [-10.35, 3.29, 28.96], [-7.04, 0.27, 28.69], [-8.65, 7.39, 28.43], [-8.77, 1.74, 27.35]], "largest_force_eV_per_A": 0.047}, "notes_on_the_results": {"warnings": ["YAlO₃'s bare levels, and so the dipole, are those of its partly filled plane, and may be far from a real surface's. So may the line-up, where the crystals hardly bond.", "NbAs₂ has few states at its Fermi level, which its faces, strain or doping can therefore move, and it's calculated without spin–orbit coupling. On this k-mesh its slab shows a gap of 0.21 eV, within which that level is unsure, and the standard errors allow half of it.", "The joined cell has rearranged, moving an atom of O in YAlO₃ by 1.6 Å, and another search could end elsewhere."]}, "run_times": ["structure search with the learned potential PET-MAD and D3 (252 atoms): 786 s on 16 vCPUs (AMD EPYC).", "r²SCAN+rVV10 potentials and edges of a bulk crystal in our DFT code (20 atoms): 11 s on 16 vCPUs (AMD EPYC).", "HSE06 band edges of a bulk crystal in our DFT code (20 atoms): 8 s on 16 vCPUs (AMD EPYC).", "r²SCAN+rVV10 relaxation of a slab in our DFT code, 5 runs (72 to 252 atoms): 89 to 1,541 s each on 16 vCPUs (AMD EPYC, Intel Xeon).", "r²SCAN+rVV10 single point of a slab in our DFT code, 4 runs (180 to 252 atoms): 282 to 878 s each on 60 vCPUs (Intel Xeon).", "r²SCAN+rVV10 single point of a slab in our DFT code (72 atoms): 91 s on 16 vCPUs (AMD EPYC)."]}